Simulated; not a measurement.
{"series": "Single impacts of Ar at 35 eV on Mo(110), along the normal, aimed at a point 0.1 Å from the highest atom of the first element in the host's formula", "what_changes": "the surface's ending or coverage, and with it the atoms at the aim", "about": "These values are gathered from the members' own records, and the series may have further members that aren't given here. A pair of members is compared in the methods that have both. The methods disagree on it if two put it in opposite orders, each by more than any stated margin, and it's otherwise too close to tell if one is within that margin. Signs are counted likewise. A percentage is null where the mean size is within the margin. Agreement between methods doesn't show that they're right.", "quantities": [{"quantity": "the share of its energy that the projectile takes away, in %", "methods_and_checks": [{"for": ["Mo(110), with half a layer of O in threefold hollows (2×1)"], "about": "Each value is from one trajectory of a neutral atom into a slab at rest, by Born–Oppenheimer dynamics in VASP in the functional that is named. It hasn't been checked against measurements. The periodic cells are small, which can change what leaves and the damage. Such cells were tested against much larger ones with Ar, on a learned potential. Where either cell lost an atom off its top, both lost as many in about 70%. The counts of broken bonds differed by 28% of their mean. Bonds are judged by distance."}, {"for": ["bare Mo(110)"], "about": "Each value is from one trajectory of a neutral atom into a slab at rest, by Born–Oppenheimer dynamics in VASP in the functional that is named. In r²SCAN this method passed our check against measured scattering and trapping of noble gases on Pt and W, which doesn't test damage or sputtering. The periodic cells are small, which can change what leaves and the damage. Such cells were tested against much larger ones with Ar, on a learned potential. Where either cell lost an atom off its top, both lost as many in about 70%. The counts of broken bonds differed by 28% of their mean. Bonds are judged by distance."}], "members": [{"member": "Mo(110), with half a layer of O in threefold hollows (2×1)", "note": "In r²SCAN: The Ar is reflected, and keeps 10.70 eV (30.6% of its energy). Nothing else leaves within 399 fs. Once relaxed, atoms of the slab that have moved by over 1 Å: 1 O (it began 1.1 Å above the host's top). The furthest move is 2.53 Å. Bonds between its remaining atoms that are broken: 2 Mo–O. New ones: 2 Mo–O (2.05 to 2.06 Å).", "r²SCAN": 30.6}, {"member": "bare Mo(110)", "note": "In r²SCAN: The Ar is reflected, and keeps 8.59 eV (24.5% of its energy). Nothing else leaves within 702 fs. No bond is left broken or new. Its own record lists a doubt.", "r²SCAN": 24.5}]}, {"quantity": "the projectile's greatest depth beneath the top layer of Mo atoms, in Å", "methods_and_checks": [{"for": ["Mo(110), with half a layer of O in threefold hollows (2×1)"], "about": "Each value is from one trajectory of a neutral atom into a slab at rest, by Born–Oppenheimer dynamics in VASP in the functional that is named. It hasn't been checked against measurements. That layer's height is the one above which the slab at rest has about one such atom per 30 Å²."}, {"for": ["bare Mo(110)"], "about": "Each value is from one trajectory of a neutral atom into a slab at rest, by Born–Oppenheimer dynamics in VASP in the functional that is named. In r²SCAN this method passed our check against measured scattering and trapping of noble gases on Pt and W, which doesn't test damage or sputtering. That layer's height is the one above which the slab at rest has about one such atom per 30 Å²."}], "members": [{"member": "Mo(110), with half a layer of O in threefold hollows (2×1)", "note": "Its highest Mo, which is bonded to 10 Mo and 2 O, lies 0.0 Å above that layer, and its highest atom of any kind 1.1 Å.", "r²SCAN": -1.34}, {"member": "bare Mo(110)", "note": "Its highest Mo, which is bonded to 10 Mo, lies 0.0 Å above that layer, and its highest atom of any kind 0.0 Å. Its own record lists a doubt.", "r²SCAN": -1.3}]}, {"quantity": "the greatest kinetic energy of any of the slab's atoms, in eV", "methods_and_checks": [{"for": ["Mo(110), with half a layer of O in threefold hollows (2×1)"], "about": "Each value is from one trajectory of a neutral atom into a slab at rest, by Born–Oppenheimer dynamics in VASP in the functional that is named. It hasn't been checked against measurements."}, {"for": ["bare Mo(110)"], "about": "Each value is from one trajectory of a neutral atom into a slab at rest, by Born–Oppenheimer dynamics in VASP in the functional that is named. In r²SCAN this method passed our check against measured scattering and trapping of noble gases on Pt and W, which doesn't test damage or sputtering."}], "members": [{"member": "Mo(110), with half a layer of O in threefold hollows (2×1)", "r²SCAN": 18.48}, {"member": "bare Mo(110)", "note": "Its own record lists a doubt.", "r²SCAN": 23.4}]}, {"quantity": "the potential energy at the step with the greatest force on the projectile, in eV", "methods_and_checks": ["Single points in VASP on structures from one r²SCAN trajectory for each member, counted from the slab at rest and the projectile far away. All the methods share those structures, and what an impact leaves is partly chance, so their agreement doesn't make a jump between members a trend. No such energy has been checked against a measurement."], "members": [{"member": "Mo(110), with half a layer of O in threefold hollows (2×1)", "r²SCAN": 24.15, "r²SCAN+rVV10": 23.93, "PBEsol": 22.97, "RPBE": 24.77}, {"member": "bare Mo(110)", "note": "Its own record lists a doubt.", "r²SCAN": 25.92, "r²SCAN+rVV10": 25.73, "PBEsol": 24.85, "RPBE": 26.43}], "agreement": {"margin": 0.2, "all methods": {"on_each_member's_sign": {"agree": 2, "disagree": 0}, "on_each_pair's_order": {"agree": 1, "disagree": 0}}, "r²SCAN+rVV10 against r²SCAN": {"on_each_member's_sign": {"agree": 2, "disagree": 0}, "on_each_pair's_order": {"agree": 1, "disagree": 0}, "mean_difference": -0.205, "mean_absolute_difference_as_percent_of_the_mean_size": 0.8, "mean_absolute_difference_in_changes_between_members_as_percent_of_their_mean_size": 1.7}, "PBEsol against r²SCAN": {"on_each_member's_sign": {"agree": 2, "disagree": 0}, "on_each_pair's_order": {"agree": 1, "disagree": 0}, "mean_difference": -1.12, "mean_absolute_difference_as_percent_of_the_mean_size": 4.5, "mean_absolute_difference_in_changes_between_members_as_percent_of_their_mean_size": 6.2}, "RPBE against r²SCAN": {"on_each_member's_sign": {"agree": 2, "disagree": 0}, "on_each_pair's_order": {"agree": 1, "disagree": 0}, "mean_difference": 0.565, "mean_absolute_difference_as_percent_of_the_mean_size": 2.3, "mean_absolute_difference_in_changes_between_members_as_percent_of_their_mean_size": 6.2}}}]}